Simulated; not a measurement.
{"series": "Pairs of Ge on a site of Y with a defect between the sites in bixbyite Y2O3, at the charge +2", "what_changes": "the partner", "about": "These values are gathered from the members' own records, and the series may have further members that aren't given here. A pair of members is compared in the methods that have both. The methods disagree on it if two put it in opposite orders, each by more than any stated margin, and it's otherwise too close to tell if one is within that margin. Signs are counted likewise. A percentage is null where the mean size is within the margin. Agreement between methods doesn't show that they're right.", "quantities": [{"quantity": "the relaxation volume with the Fermi level tied to the conduction band's edge, in Å³", "methods_and_checks": ["Plane-wave PAW DFT, from supercells' stresses, with each method on its own lattice. Against measurements, and as a share of their mean size, HSE06 missed the volumes of 12 dopants in Si, Ge, GaAs and diamond by 20% on average, the pressure shifts of 16 levels in Si, Ge, GaAs and InP by 19%, and the traceless dipoles of 6 defects in Si and diamond by 26%, with every clear sign right. Most of those levels' shifts are largely the band's own. No other host was checked, and so no oxide or nitride."], "members": [{"member": "an interstitial H", "HSE06": 2.9, "DD-r²SCAN": 2.1, "r²SCAN": 1.9}, {"member": "an interstitial O", "HSE06": 6.7, "DD-r²SCAN": 5.8, "r²SCAN": 5.5}], "agreement": {"margin": 0.7, "all methods": {"on_each_member's_sign": {"agree": 2, "disagree": 0}, "on_each_pair's_order": {"agree": 1, "disagree": 0}}, "DD-r²SCAN against HSE06": {"on_each_member's_sign": {"agree": 2, "disagree": 0}, "on_each_pair's_order": {"agree": 1, "disagree": 0}, "mean_difference": -0.85, "mean_absolute_difference_as_percent_of_the_mean_size": 17.7, "mean_absolute_difference_in_changes_between_members_as_percent_of_their_mean_size": 2.6}, "r²SCAN against HSE06": {"on_each_member's_sign": {"agree": 2, "disagree": 0}, "on_each_pair's_order": {"agree": 1, "disagree": 0}, "mean_difference": -1.1, "mean_absolute_difference_as_percent_of_the_mean_size": 22.9, "mean_absolute_difference_in_changes_between_members_as_percent_of_their_mean_size": 5.3}}}]}